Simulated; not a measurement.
{"film": "amorphous Ga–Zn oxide (Ga:Zn = 5:1)", "defect": "one added O", "series": "Added O atoms in amorphous Ga–Zn oxide (Ga:Zn = 5:1), from site to site", "method": "Plane-wave PAW DFT in our DFT code, at the one k-point (¼, ¼, ¼) and at the film's own fixed lattice. r²SCAN found the structures, with the middle of a smooth cutoff at 330 eV in the searches and then at 540 eV. HSE06, DD-PBE0 and HISS are single points at those structures, at 510 eV. DD-PBE0 has 1/ε∞ = 0.309 of exact exchange, by the film's calculated ε∞, and HISS is a double range-separated hybrid. An even number of electrons was relaxed without spin, and then tested for a lower magnetic state in r²SCAN, but in the hybrids only at a peroxide's saddles with a narrow gap. \"HSE06, relaxed\" is no single point, but has each structure converged again in HSE06. At each charge DFT relaxed starting structures about the site. Where a first round of those gave a form of the wanted sort, with an even number of electrons, a learned potential proposed more. The lowest form of that sort was taken, which needn't be the lowest in the cell. Where hops were searched, it then settled, step by step, into any lower minimum that it reaches with its charge kept, either over less than 0.2 eV or, if that minimum is no hop away, by a way no higher than its lowest hop. The film wasn't annealed about it. At −2 the added O is an oxide ion like the rest, and is taken to be the one that is left over when all O are matched to the perfect film's sites by the least movement. At 0 two O are bonded, as a peroxide. The first starts lay within about 3.5 Å of the chosen O, and were followed wherever they relaxed to. The charge −1, which has one hole within 4.2 Å of the added O, was searched from their forms. A single hole counts as trapped if two atoms have at least 0.45 of its spin in r²SCAN, by Hirshfeld's moments. r²SCAN tends to spread a hole, and to distort the film too little about it. It may find none where a hybrid would, and the hybrids' single points may bind one too weakly. That, or a missed form, would make the correlation energy U too low. So a hole was also relaxed in HSE06 directly, with the metals pushed back from one O near the defect, and the spin set there. It began from r²SCAN's lowest minimum, or from the form with no hole, and r²SCAN's starts may include its result. In \"HSE06, relaxed\", levels and comparisons between sites take the lower of the two forms, unless that hole went over 4.2 Å away. Where it's over 0.1 eV the lower, those comparisons leave out the other methods' values that involve this charge, as a film's means always do. They leave out those values in every method where HSE06's hole didn't stay at the defect, and r²SCAN's lies over 0.2 eV above one that spread or went elsewhere. A hop moves the defect by over 1.5 Å, or changes which anions are bonded to each other. It keeps its charge all the way, and in r²SCAN has a barrier back of at least 0.15 eV. Ways on which the charge leaves for a band weren't aimed at, and don't count. An oxide ion often moves by pushing on the next, so any O within 3 Å of it may make that move. But where the spare's own place moves no more than 1.5 Å, it's called a rearrangement, and isn't ranked among the ion's hops. A peroxide's paths were searched without spin, so a lower one on which its two holes part would be missed. A hop's barrier is r²SCAN's highest saddle over the start, with no zero-point energy or correction for images. Where it has several, those within 0.1 eV of that one were tested too, and some lower ones, as where its prefactor is large. So was every saddle at which a peroxide's bond is over 1.6 Å long, or shared with a third O, as the hybrids raise those. Its rate adds the waiting time over any of them that lengthens the wait by a quarter or more in some method. An untested one may still be the slowest. A rate is along that one way, and counts no time in any minimum but the start. A hop's end may fall further. A single hop may be undone, so these aren't the activation energies of diffusion. Climbing-image nudged elastic bands (NEBs) ran towards the likeliest neighbouring minima. A saddle was sought at each hump, and any that converged was relaxed down both sides, until saddles, or NEBs with no hump, joined the two ends, or a few rounds had run. The lowest hops found are given, with each sort of end in turn. Rates are from harmonic transition-state theory with quantum modes and no thermal expansion, times Skodje and Truhlar's tunnelling factor for a parabolic barrier. A prefactor is one saddle's rate divided by exp(−barrier/kT), so it includes the zero-point energy, which the barrier leaves out. Every method's rate has r²SCAN's prefactor, in which any other mode within 15 cm⁻¹ of zero counts as 15. The modes are the whole cell's, at the lower cutoff. Structures and charges are r²SCAN's. A way that was still unjoined after a few rounds of NEBs was dropped, unless those put it under every joined hop, in which case more were run. In, Ga and Zn count as bonded to O, F or N within 2.65, 2.35 and 2.5 Å, and to Cl within 0.35 more. Two anions are bonded within 2.1 Å, or 2.3 with Cl. A metal's count of O leaves out an added O₂. Its bond to O is broken or made if it passes that length by 0.15 Å on both sides.", "film's_making": "The film is modelled by 8 cubic, periodic and stoichiometric cells of 174 atoms, with no surface and no hydrogen of their own. A learned potential cooled each from a melt, at 10 K/ps from 1,900 to 700 K, at no pressure. r²SCAN relaxed the cells to zero pressure, though a cube keeps a shear stress of about 1 GPa, and aged them: it put a vacancy (neutral, and +2) or a proton at each O, or a hydride beside each metal atom, relaxed, undid that and relaxed again, and kept any form that was over 0.04 eV lower with no O–O or metal–metal bond. A wider search can still find lower ones. A sputtered or ALD film isn't made so, and its structure may differ.", "known_errors": "At 14 sites of seven such defects in two compositions, r²SCAN's search was repeated with about twice the starts and paths. Two, of F and Cl in an O's place, found lower starts and hadn't ended. Of the others' 14 lowest barriers, eight stayed within 0.05 eV, and six fell, by 3 to 23%, so a lower hop is often missed. Converged again in cells four times as large, in r²SCAN at the lower cutoff, 13 barriers moved by 0.06 eV (root mean square; 4% of their mean), and one of them by about 20%. Another, which moves 26 atoms, didn't converge there. At the same structures, 94 r²SCAN barriers, none of them O₂'s, differed in VASP by 0.05 eV (root mean square; 4% of their mean), and the oxide ion's by 9%. Against the RPA at the same structures, 131 barriers of F, Cl, N₂ and the oxide ion differed by 8% in r²SCAN, 4% in HSE06, 5% in DD-PBE0 and 14% in HISS (root mean squares, over their mean of 1.3 eV). But 31 of a peroxide were on average 5% under the RPA's in r²SCAN, and 28% over it in HSE06, 33% in DD-PBE0 and 55% in HISS. These defects' prefactors weren't tested, and nor was the harmonic approximation.", "lab_check": "We know of no measured barrier or rate that is surely this defect's, so these values are unchecked.", "cell": {"atoms": "Ga60 Zn12 O102", "side_Å": 12.78, "film's_density_g/cm³": 5.2}, "site": "cell 4, site 169, an O that was chosen at random, apart from its cell's others", "charges": [{"charge": "−2", "start": {"it_is": "an oxide ion", "its_anions": [{"atom": "O", "its_metals_(and_how_many_O_each_has)": "Ga at 1.84 Å (5 O), Ga at 1.87 Å (5 O), Ga at 1.93 Å (5 O)", "Bader_charge_e": -1.32}]}, "other_charges'_lowest_forms,_with_electrons_at_the_conduction_edge": {"0": {"away_Å": 6.3, "over_this_start,_with_that_move_but_no_barrier_eV": {"r²SCAN": 3.28, "HSE06": 3.73, "DD-PBE0": 4.82, "HISS": 4.56, "HSE06, relaxed": 3.76}}, "−1": {"away_Å": 0.1, "over_this_start,_with_that_move_but_no_barrier_eV": {"r²SCAN": 1.99, "HSE06": 2.37, "DD-PBE0": 2.9, "HISS": 2.8, "HSE06, relaxed": 2.38}}}, "search": "43 relaxations at neighbouring places, 24 NEBs and 26 saddles, some of which may be the same", "hops": [{"hop": "the spare oxide ion moves on", "the_spare's_place_moves,_whichever_O_takes_it,_by_Å": 4.45, "saddles_on_the_way": 3, "film's_change": {"furthest_move": "O by 2.75 Å", "move_over_0.5_Å": "6 O, 4 Ga and 1 Zn", "bonds_broken": "7 Ga–O and 1 Zn–O", "bonds_made": "8 Ga–O and 4 Zn–O"}, "saddle": {"its_unstable_mode_moves_most": "O", "moving_O's_metals": "Ga at 1.87 Å (5 O), Ga at 2.03 Å (6 O), Ga at 2.30 Å (5 O)", "atoms_within_3.5_Å_of_the_moving_O_xyz": "O 0.00 0.00 0.00; Ga 1.71 -0.75 -0.06; Ga -0.05 0.72 -1.89; Ga -0.36 -1.22 1.92; O 1.54 -0.35 -2.00; O 0.93 -2.26 0.89; O -1.69 0.04 2.21; O -1.86 1.21 -1.72; O 2.50 0.44 1.21; Ga -0.81 1.72 2.30; O 0.59 2.52 -1.65; O -1.78 2.41 0.73; O -0.99 -1.26 -2.65; Ga -0.23 3.11 -0.11; O 0.58 2.83 1.51; O 0.74 0.92 3.15; Ga -0.56 -3.32 0.09; O -3.24 -0.96 -0.46; Ga -3.22 -0.14 1.19; Ga -2.69 -0.41 -2.19", "imaginary_wavenumber_cm⁻¹": 79}, "end": {"it_is": "an oxide ion", "its_anions": [{"atom": "O", "its_metals_(and_how_many_O_each_has)": "Ga at 1.87 Å (5 O), Zn at 1.93 Å (5 O), Ga at 2.06 Å (5 O)", "Bader_charge_e": -1.3}]}, "end_over_the_start_eV": {"r²SCAN": 0.61, "HSE06": 0.66, "DD-PBE0": 0.7, "HISS": 0.76, "HSE06, relaxed": 0.66}, "barrier_eV": {"r²SCAN": 0.88, "HSE06": 0.94, "DD-PBE0": 0.98, "HISS": 1.05, "HSE06, relaxed": 0.94}, "barrier's_range_across_methods": {"eV": 0.18, "percent_of_their_mean": 18}, "zero-point_change_eV": -0.05, "rates": {"100 °C": {"prefactor_THz": 10.0, "log10_of_the_rate_per_second": {"r²SCAN": 1.2, "HSE06": 0.3, "DD-PBE0": -0.2, "HISS": -1.2, "HSE06, relaxed": 0.3}, "range_in_decades": 2.4}, "250 °C": {"prefactor_THz": 8.2, "log10_of_the_rate_per_second": {"r²SCAN": 4.5, "HSE06": 3.9, "DD-PBE0": 3.5, "HISS": 2.8, "HSE06, relaxed": 3.8}, "range_in_decades": 1.7}, "400 °C": {"prefactor_THz": 7.5, "log10_of_the_rate_per_second": {"r²SCAN": 6.3, "HSE06": 5.8, "DD-PBE0": 5.6, "HISS": 5.0, "HSE06, relaxed": 5.8}, "range_in_decades": 1.3}}}, {"hop": "the spare oxide ion moves on", "the_spare's_place_moves,_whichever_O_takes_it,_by_Å": 5.99, "saddles_on_the_way": 4, "film's_change": {"furthest_move": "O by 1.71 Å", "move_over_0.5_Å": "10 O and 2 Ga", "bonds_broken": "7 Ga–O", "bonds_made": "5 Ga–O"}, "saddle": {"its_unstable_mode_moves_most": "O", "moving_O's_metals": "Ga at 1.79 Å (4 O), Ga at 1.88 Å (4 O)", "atoms_within_3.5_Å_of_the_moving_O_xyz": "O 0.00 0.00 0.00; Ga -0.47 -0.70 1.58; Ga -0.79 1.54 -0.72; Ga 1.91 1.11 1.42; O -2.13 0.58 -1.44; Ga -1.95 -1.28 -1.30; O 0.61 0.43 2.63; O 0.67 2.03 -1.87; O 2.91 0.08 0.28; Ga 2.63 -0.87 -1.29; O -0.17 -2.48 1.85; O -1.11 2.90 0.50; O 1.86 -2.44 -0.75; O -1.97 -0.30 2.49; O -1.26 -2.88 -0.57; O 1.52 -0.67 -2.78; O 1.54 2.78 0.82; Ga 0.41 -3.27 0.19", "imaginary_wavenumber_cm⁻¹": 120}, "end": {"it_is": "an oxide ion", "its_anions": [{"atom": "O", "its_metals_(and_how_many_O_each_has)": "Ga at 1.86 Å (5 O), Ga at 1.97 Å (5 O), Ga at 1.98 Å (5 O)", "Bader_charge_e": -1.31}]}, "end_over_the_start_eV": {"r²SCAN": 0.81, "HSE06": 0.88, "DD-PBE0": 0.95, "HISS": 1.01, "HSE06, relaxed": 0.87}, "barrier_eV": {"r²SCAN": 1.03, "HSE06": 1.09, "DD-PBE0": 1.16, "HISS": 1.21, "HSE06, relaxed": 1.09}, "barrier's_range_across_methods": {"eV": 0.18, "percent_of_their_mean": 17}, "zero-point_change_eV": -0.05, "other_saddles_that_slow_it": [{"over_r²SCAN's_highest_eV": {"r²SCAN": -0.02, "HSE06": -0.03, "DD-PBE0": -0.03, "HISS": -0.03}, "imaginary_wavenumber_cm⁻¹": 96, "zero-point_change_eV": -0.05, "prefactor_THz": {"100 °C": 32.0, "250 °C": 28.0, "400 °C": 26.0}}], "rates": {"100 °C": {"prefactor_THz": 47.0, "log10_of_the_rate_per_second": {"r²SCAN": -0.4, "HSE06": -1.2, "DD-PBE0": -2.2, "HISS": -2.9, "HSE06, relaxed": -1.3}, "range_in_decades": 2.4}, "250 °C": {"prefactor_THz": 39.0, "log10_of_the_rate_per_second": {"r²SCAN": 3.4, "HSE06": 2.9, "DD-PBE0": 2.2, "HISS": 1.7, "HSE06, relaxed": 2.8}, "range_in_decades": 1.7}, "400 °C": {"prefactor_THz": 37.0, "log10_of_the_rate_per_second": {"r²SCAN": 5.6, "HSE06": 5.1, "DD-PBE0": 4.6, "HISS": 4.2, "HSE06, relaxed": 5.1}, "range_in_decades": 1.3}}, "notes": ["Its rates count the other saddle given too, while the barrier and the prefactor beside them are those of r²SCAN's highest alone. A height over it is from single points at both saddles, as the search left them, with spin tested only at a narrow gap. Relaxed HSE06 takes HSE06's."]}], "barriers_of_the_other_hops_that_were_found,_in_r²SCAN_at_the_lower_cutoff_eV": [1.02, 1.3, 1.53], "notes": ["While its hops were searched, it settled 0.09 eV under the first search's lowest form, in r²SCAN, and they start from there."]}, {"charge": "0", "start": {"it_is": "a peroxide ion", "bonds": ["O–O at 1.506 Å"], "its_anions": [{"atom": "O", "its_metals_(and_how_many_O_each_has)": "Ga at 1.94 Å (5 O), Ga at 2.03 Å (5 O)", "Bader_charge_e": -0.7}, {"atom": "O", "its_metals_(and_how_many_O_each_has)": "Ga at 1.91 Å (4 O), Ga at 2.08 Å (5 O)", "Bader_charge_e": -0.75}]}, "other_charges'_lowest_forms,_with_electrons_at_the_conduction_edge": {"−1": {"away_Å": 6.3, "over_this_start,_with_that_move_but_no_barrier_eV": {"r²SCAN": -1.29, "HSE06": -1.36, "DD-PBE0": -1.92, "HISS": -1.76, "HSE06, relaxed": -1.38}}, "−2": {"away_Å": 6.3, "over_this_start,_with_that_move_but_no_barrier_eV": {"r²SCAN": -3.28, "HSE06": -3.73, "DD-PBE0": -4.82, "HISS": -4.56, "HSE06, relaxed": -3.76}}}, "search": "36 relaxations at neighbouring places, 9 NEBs and 10 saddles, some of which may be the same", "hops": [{"hop": "the O–O bond passes to another pair of O", "saddles_on_the_way": 1, "film's_change": {"furthest_move": "O by 1.64 Å", "move_over_0.5_Å": "2 O", "bonds_broken": "1 Ga–O", "bonds_made": "1 Ga–O"}, "saddle": {"its_unstable_mode_moves_most": "O", "bonds": ["O–O at 1.830 Å", "O–O at 1.997 Å"], "its_anions": [{"atom": "O", "its_metals_(and_how_many_O_each_has)": "Ga at 1.86 Å (5 O), Ga at 1.96 Å (5 O), Zn at 2.08 Å (5 O)", "Bader_charge_e": -0.98}, {"atom": "O", "its_metals_(and_how_many_O_each_has)": "Ga at 1.88 Å (4 O), Ga at 1.99 Å (5 O), Ga at 2.08 Å (5 O)", "Bader_charge_e": -1.1}, {"atom": "O", "its_metals_(and_how_many_O_each_has)": "Ga at 1.95 Å (5 O), Ga at 1.98 Å (5 O)", "Bader_charge_e": -0.75}], "moving_O's_metals": "Ga at 1.95 Å (5 O), Ga at 1.98 Å (5 O)", "atoms_within_3.5_Å_of_the_moving_O_xyz": "O 0.00 0.00 0.00; O 0.56 0.60 1.64; Ga 1.92 0.08 0.32; Ga -1.91 0.01 -0.50; O -0.53 -1.15 -1.55; Ga -0.69 -0.62 2.26; O -2.10 0.72 1.26; Ga 0.88 -0.24 -2.41; O 2.36 -0.50 -1.40; O -0.92 -2.26 1.37; O 0.64 1.61 -2.44; Ga -1.14 -2.75 -0.54; O 2.50 -1.62 0.88; O -2.76 -1.68 -0.45; O 2.72 1.65 0.75; Ga -1.74 2.56 1.48", "imaginary_wavenumber_cm⁻¹": 254}, "end": {"it_is": "a peroxide ion", "bonds": ["O–O at 1.530 Å"], "its_anions": [{"atom": "O", "its_metals_(and_how_many_O_each_has)": "Ga at 1.89 Å (5 O), Ga at 2.00 Å (5 O), Zn at 2.21 Å (5 O)", "Bader_charge_e": -0.79}, {"atom": "O", "its_metals_(and_how_many_O_each_has)": "Ga at 1.95 Å (5 O), Ga at 2.32 Å (5 O)", "Bader_charge_e": -0.67}]}, "end_over_the_start_eV": {"r²SCAN": 0.34, "HSE06": 0.4, "DD-PBE0": 0.44, "HISS": 0.5, "HSE06, relaxed": 0.39}, "barrier_eV": {"r²SCAN": 0.98, "HSE06": 1.39, "DD-PBE0": 1.54, "HISS": 1.79, "HSE06, relaxed": 1.4}, "barrier's_range_across_methods": {"eV": 0.81, "percent_of_their_mean": 57}, "zero-point_change_eV": -0.05, "rates": {"100 °C": {"prefactor_THz": 6.1, "log10_of_the_rate_per_second": {"r²SCAN": -0.4, "HSE06": -6.0, "DD-PBE0": -8.1, "HISS": -11.4, "HSE06, relaxed": -6.1}, "range_in_decades": 10.9}, "250 °C": {"prefactor_THz": 4.7, "log10_of_the_rate_per_second": {"r²SCAN": 3.2, "HSE06": -0.7, "DD-PBE0": -2.2, "HISS": -4.6, "HSE06, relaxed": -0.8}, "range_in_decades": 7.8}, "400 °C": {"prefactor_THz": 4.2, "log10_of_the_rate_per_second": {"r²SCAN": 5.3, "HSE06": 2.2, "DD-PBE0": 1.1, "HISS": -0.8, "HSE06, relaxed": 2.2}, "range_in_decades": 6.1}}}], "barriers_of_the_other_hops_that_were_found,_in_r²SCAN_at_the_lower_cutoff_eV": [1.28, 1.48, 1.77, 1.79, 1.79, 1.8], "notes": ["In r²SCAN, HSE06, DD-PBE0, HISS and relaxed HSE06, another charge's lowest form lies under the top of every hop that was found, so it may sooner change its charge in a film that has free electrons. Doing so in place may take more."]}], "note_on_the_runs": "A run of rough relaxations has up to four, with the time of all and the steps of the longest.", "run_times": ["rough r²SCAN relaxations of a search, in our DFT code, 21 runs (175 atoms): 316 to 1,671 s each on 4 vCPUs (AMD EPYC, AMD EPYC 9755, Intel Xeon).", "rough r²SCAN bands, with their saddles and descents, in our DFT code, 33 runs (175 atoms): 306 to 4,492 s each on 4 vCPUs (AMD EPYC, AMD EPYC 9755, Intel Xeon).", "r²SCAN saddle search and single point, in our DFT code, 3 runs (175 atoms): 403 to 598 s each on 8 vCPUs (AMD EPYC 9755, Intel Xeon).", "single points in HSE06, DD-PBE0, HISS, with the search for lower states, in our DFT code, 6 runs (175 atoms): 37 to 38 s each on one H100.", "HSE06 saddle search and single point, in our DFT code, 3 runs (175 atoms): 24 to 28 s each on one H100.", "r²SCAN relaxation and single point, in our DFT code, 3 runs (175 atoms): 232 to 519 s each on 8 vCPUs (AMD EPYC 9755, Intel Xeon).", "HSE06 relaxation and single point, in our DFT code, 3 runs (175 atoms): 20 to 22 s each on one H100.", "the whole cell's rough r²SCAN force constants, by finite differences, in our DFT code, 7 runs (175 atoms): 167 to 182 s each on one H100.", "single points in r²SCAN, HSE06, DD-PBE0, HISS, with the search for lower states, in our DFT code, 4 runs (175 atoms): 41 to 56 s each on one H100."]}